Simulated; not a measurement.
{"material": "amorphous Si₄₇La₂₇Y₂₆ oxide", "family": "silicate, aluminate and oxynitride glasses", "design": {"Al": 0, "Mg": 0, "Sr": 0, "La": 27, "Y": 26, "Sc": 0, "Ta": 0, "Ti": 0, "nitrogen": 0}, "nominal_atomic_percent": {"Si": 17.18, "La": 9.87, "Y": 9.51, "O": 63.44}, "method": "One small cell of this glass, which a learned potential quenched from the melt. r²SCAN in the DFT code relaxed the atoms without spin, in a cell whose volume the potential had set, and HSE06 was run on the result. A gap lies between a cell's highest filled and lowest empty levels at Γ, so tail and defect states count. The formation energy is from the elements' crystals and O₂ and N₂ molecules, with no correction. The quench is many orders of magnitude faster than any real melt's, and the glass has no hydrogen or pores, so a deposited film may be denser or lighter. This composition may crystallise or unmix when it is really melted.", "check_against_measurements": "None of these values has been checked against measurements.", "atoms_in_the_cell": {"La": 9, "O": 52, "Si": 14, "Y": 7}, "shows_crystalline_order": false, "formation_energy_ev_per_atom": -3.388, "r2scan_gap_ev": 4.584, "hse06_gap_ev": 5.841, "relaxation": {"converged": true, "steps": 7, "energy_change_ev": -0.127, "largest_force_left_ev_per_angstrom": 0.046}, "structure_from_the_learned_potential": {"cubic_cell_side_angstrom": 10.545, "positions_angstrom": {"La": [[8.783, 3.04, 5.54], [4.159, 1.064, 6.684], [9.011, 4.348, 9.493], [6.813, 0.943, 9.559], [7.996, 9.89, 5.904], [1.667, 4.34, 7.428], [1.222, 8.372, 8.705], [6.281, 2.127, 3.25], [2.138, 1.889, 10.047]], "O": [[6.292, 4.72, 9.306], [4.588, 9.215, 5.648], [6.539, 9.589, 7.82], [2.663, 2.401, 7.741], [4.386, 5.846, 4.653], [9.788, 8.119, 1.612], [5.31, 10.498, 3.528], [0.49, 3.989, 4.832], [5.877, 2.368, 7.931], [9.324, 9.542, 3.822], [5.639, 6.989, 0.94], [10.222, 0.797, 6.157], [6.489, 4.266, 4.549], [5.367, 7.191, 8.101], [2.805, 10.273, 0.557], [0.146, 6.341, 3.333], [2.17, 8.874, 6.794], [10.306, 5.678, 0.843], [7.203, 1.397, 5.268], [9.561, 5.919, 5.696], [8.955, 2.489, 0.265], [6.724, 8.212, 4.484], [4.469, 8.108, 3.145], [7.843, 7.3, 7.309], [2.742, 6.169, 8.138], [5.86, 2.202, 0.82], [5.42, 9.587, 0.297], [10.247, 2.823, 7.865], [2.363, 6.434, 0.604], [3.56, 2.173, 1.935], [8.66, 2.378, 2.964], [4.063, 3.105, 4.882], [7.316, 8.107, 9.795], [1.121, 4.166, 9.981], [2.248, 0.769, 4.355], [1.763, 6.213, 5.299], [5.135, 4.376, 2.115], [10.027, 8.407, 6.588], [0.562, 1.943, 1.847], [10.181, 6.272, 8.224], [0.692, 0.376, 8.722], [5.128, 4.613, 6.835], [8.202, 6.04, 2.416], [8.633, 0.734, 8.134], [1.866, 8.677, 3.408], [4.204, 0.432, 9.033], [7.797, 4.111, 7.356], [9.082, 0.201, 1.444], [7.374, 8.885, 1.838], [3.446, 8.376, 9.457], [3.803, 3.782, 10.37], [1.843, 4.587, 2.186]], "Si": [[5.348, 9.0, 4.223], [4.594, 3.216, 1.112], [6.706, 8.045, 8.247], [4.987, 4.412, 5.202], [6.25, 3.96, 7.882], [6.449, 8.329, 0.627], [9.397, 6.963, 6.975], [10.158, 1.161, 7.779], [8.915, 9.351, 2.273], [9.489, 1.808, 1.667], [0.356, 5.62, 4.779], [3.954, 9.758, 10.056], [9.654, 6.556, 2.071], [1.365, 5.147, 0.725]], "Y": [[1.958, 2.756, 3.442], [4.327, 6.014, 9.813], [6.181, 6.201, 3.048], [2.658, 6.736, 3.048], [3.207, 10.235, 2.708], [3.725, 7.325, 6.54], [0.898, 9.646, 5.12]]}}, "structure_relaxed_by_dft": {"cubic_cell_side_angstrom": 10.545, "positions_angstrom": {"La": [[8.775, 3.036, 5.56], [4.003, 1.058, 6.64], [8.987, 4.37, 9.533], [6.758, 0.941, 9.503], [7.999, 9.906, 5.927], [1.613, 4.371, 7.444], [1.259, 8.355, 8.728], [6.328, 2.115, 3.216], [2.11, 1.867, 10.068]], "O": [[6.22, 4.698, 9.315], [4.628, 9.239, 5.609], [6.557, 9.549, 7.826], [2.604, 2.424, 7.747], [4.385, 5.847, 4.646], [9.805, 8.136, 1.625], [5.358, 10.476, 3.477], [0.523, 4.013, 4.839], [5.791, 2.354, 7.919], [9.289, 9.568, 3.816], [5.633, 6.988, 0.946], [10.212, 0.824, 6.149], [6.489, 4.263, 4.547], [5.391, 7.16, 8.085], [2.81, 10.232, 0.559], [0.13, 6.353, 3.34], [2.216, 8.932, 6.808], [10.331, 5.711, 0.844], [7.229, 1.403, 5.267], [9.59, 5.918, 5.721], [8.984, 2.525, 0.299], [6.713, 8.143, 4.425], [4.435, 8.112, 3.134], [7.865, 7.283, 7.304], [2.751, 6.201, 8.124], [5.84, 2.202, 0.775], [5.444, 9.585, 0.269], [10.235, 2.823, 7.884], [2.366, 6.436, 0.616], [3.558, 2.157, 1.95], [8.723, 2.374, 2.988], [4.055, 3.113, 4.892], [7.331, 8.042, 9.8], [1.111, 4.175, 9.991], [2.3, 0.769, 4.433], [1.763, 6.271, 5.278], [5.144, 4.344, 2.127], [10.058, 8.416, 6.62], [0.607, 1.9, 1.844], [10.2, 6.286, 8.238], [0.666, 0.359, 8.71], [5.12, 4.625, 6.83], [8.207, 6.036, 2.361], [8.609, 0.745, 8.114], [1.847, 8.716, 3.401], [4.15, 0.418, 9.029], [7.762, 4.037, 7.414], [9.091, 0.214, 1.43], [7.385, 8.885, 1.819], [3.498, 8.339, 9.47], [3.751, 3.799, 10.403], [1.829, 4.588, 2.198]], "Si": [[5.369, 8.986, 4.186], [4.582, 3.209, 1.107], [6.731, 8.008, 8.251], [4.989, 4.414, 5.202], [6.199, 3.937, 7.895], [6.46, 8.319, 0.617], [9.426, 6.974, 6.99], [10.14, 1.162, 7.779], [8.919, 9.369, 2.263], [9.528, 1.816, 1.679], [0.368, 5.637, 4.779], [3.959, 9.738, 10.062], [9.658, 6.571, 2.063], [1.378, 5.145, 0.735]], "Y": [[1.992, 2.77, 3.457], [4.31, 6.028, 9.797], [6.192, 6.188, 3.051], [2.638, 6.766, 3.041], [3.226, 10.255, 2.714], [3.769, 7.346, 6.525], [0.892, 9.648, 5.121]]}}, "run_times": ["a learned potential's quench at 7 K/ps in LAMMPS, 4 melts to a run, 4 runs (402 atoms): 4,657 to 4,738 s each on 4 vCPUs (AMD EPYC).", "a learned potential's quench of 6 small cells in LAMMPS (82 atoms): 244 s on 4 vCPUs (AMD EPYC).", "r²SCAN relaxation, 6 runs (82 atoms): 36 to 215 s each on 16 vCPUs (AMD EPYC, Intel Xeon).", "r²SCAN single point, 6 runs (82 atoms): 6 to 12 s each on 16 vCPUs (AMD EPYC, Intel Xeon).", "HSE06 single point, 6 runs (82 atoms): 17 to 40 s each on 16 vCPUs (AMD EPYC, Intel Xeon)."]}